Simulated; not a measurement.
{"series": "The ideal strength of zinc-blende crystals in shear on (0 0 1) along [1 0 0]", "what_changes": "the crystal", "about": "These values are gathered from the members' own records, and the series may have further members that aren't given here. A pair of members is compared in the methods that have both. The methods disagree on it if two put it in opposite orders, each by more than any stated margin, and it's otherwise too close to tell if one is within that margin. Signs are counted likewise. A percentage is null where the mean size is within the margin. Agreement between methods doesn't show that they're right.", "quantities": [{"quantity": "the peak stress, in GPa", "methods_and_checks": ["The ideal strength is the first peak of the true stress against the engineering strain, along a path that keeps the cell's periodicity and the symmetry that the load leaves. It is an upper bound for a crystal with no defects, and real ones usually fail far below it. Each functional followed its own path in VASP 6.6.1 (a patched build), but any value of HSE06's is an estimate from a single point. On the cases calculated so far, the main method missed its check against published measurements, most of them taken from abstracts or at second hand: a crystal's lowest limit in shear differed from the stress at an indenter's first pop-in by 38% (1.9 GPa) at the median of 22 crystals, and was the higher in 12, and the order was right in 83% of the pairs whose measurements differ by over 30%."], "members": [{"member": "zinc-blende BAs", "note": "HSE06's estimate is rough, since on its coarser k-mesh the same estimate of r²SCAN's own stress is 9% off.", "r2SCAN": 38.0, "PBEsol": 33.6, "RPBE": 33.3, "HSE06": 40.2}, {"member": "zinc-blende AlAs", "r2SCAN": 14.7, "PBEsol": 10.9, "RPBE": 12.0, "HSE06": 14.8}, {"member": "zinc-blende SiC", "r2SCAN": 67.6, "PBEsol": 60.0, "RPBE": 59.4, "HSE06": 66.7}, {"member": "zinc-blende GaAs", "note": "HSE06's estimate is rough, since on its coarser k-mesh the same estimate of r²SCAN's own stress is 17% off.", "r2SCAN": 12.7, "PBEsol": 10.1, "RPBE": 10.2, "HSE06": 12.5}, {"member": "zinc-blende GaSb", "note": "HSE06's estimate is rough, since on its coarser k-mesh the same estimate of r²SCAN's own stress is 25% off.", "r2SCAN": 7.8, "PBEsol": 6.11, "RPBE": 6.21, "HSE06": 8.21}, {"member": "zinc-blende CdTe", "r2SCAN": 5.06, "PBEsol": 4.82, "RPBE": 4.61, "HSE06": 5.58}, {"member": "zinc-blende InP", "note": "HSE06's estimate is rough, since on its coarser k-mesh the same estimate of r²SCAN's own stress is 8% off.", "r2SCAN": 11.4, "PBEsol": 9.42, "RPBE": 9.43, "HSE06": 12.1}, {"member": "zinc-blende InAs", "r2SCAN": 8.93, "PBEsol": 7.17, "RPBE": 7.14, "HSE06": 8.95}], "agreement": {"margin": 0.2, "all methods": {"on_each_member's_sign": {"agree": 8, "disagree": 0}, "on_each_pair's_order": {"agree": 28, "disagree": 0}}, "PBEsol against r2SCAN": {"on_each_member's_sign": {"agree": 8, "disagree": 0}, "on_each_pair's_order": {"agree": 28, "disagree": 0}, "mean_difference": -3.01, "mean_absolute_difference_as_percent_of_the_mean_size": 14.5, "mean_absolute_difference_in_changes_between_members_as_percent_of_their_mean_size": 11.8}, "RPBE against r2SCAN": {"on_each_member's_sign": {"agree": 8, "disagree": 0}, "on_each_pair's_order": {"agree": 28, "disagree": 0}, "mean_difference": -2.99, "mean_absolute_difference_as_percent_of_the_mean_size": 14.4, "mean_absolute_difference_in_changes_between_members_as_percent_of_their_mean_size": 12.0}, "HSE06 against r2SCAN": {"on_each_member's_sign": {"agree": 8, "disagree": 0}, "on_each_pair's_order": {"agree": 28, "disagree": 0}, "mean_difference": 0.356, "mean_absolute_difference_as_percent_of_the_mean_size": 3.0, "mean_absolute_difference_in_changes_between_members_as_percent_of_their_mean_size": 4.6}}}, {"quantity": "the strain at the peak, in per cent", "methods_and_checks": ["The ideal strength is the first peak of the true stress against the engineering strain, along a path that keeps the cell's periodicity and the symmetry that the load leaves. It is an upper bound for a crystal with no defects, and real ones usually fail far below it. Each functional followed its own path in VASP 6.6.1 (a patched build), but any value of HSE06's is an estimate from a single point. On the cases calculated so far, the main method missed its check against published measurements, most of them taken from abstracts or at second hand: a crystal's lowest limit in shear differed from the stress at an indenter's first pop-in by 38% (1.9 GPa) at the median of 22 crystals, and was the higher in 12, and the order was right in 83% of the pairs whose measurements differ by over 30%."], "members": [{"member": "zinc-blende BAs", "note": "HSE06's estimate is rough, since on its coarser k-mesh the same estimate of r²SCAN's own stress is 9% off.", "r2SCAN": 37.2, "PBEsol": 35.0, "RPBE": 35.0}, {"member": "zinc-blende AlAs", "r2SCAN": 31.5, "PBEsol": 28.0, "RPBE": 31.5}, {"member": "zinc-blende SiC", "r2SCAN": 35.9, "PBEsol": 35.9, "RPBE": 35.9}, {"member": "zinc-blende GaAs", "note": "HSE06's estimate is rough, since on its coarser k-mesh the same estimate of r²SCAN's own stress is 17% off.", "r2SCAN": 29.9, "PBEsol": 26.4, "RPBE": 28.0}, {"member": "zinc-blende GaSb", "note": "HSE06's estimate is rough, since on its coarser k-mesh the same estimate of r²SCAN's own stress is 25% off.", "r2SCAN": 24.5, "PBEsol": 22.6, "RPBE": 24.5}, {"member": "zinc-blende CdTe", "r2SCAN": 26.9, "PBEsol": 26.2, "RPBE": 29.5}, {"member": "zinc-blende InP", "note": "HSE06's estimate is rough, since on its coarser k-mesh the same estimate of r²SCAN's own stress is 8% off.", "r2SCAN": 29.8, "PBEsol": 28.0, "RPBE": 28.0}, {"member": "zinc-blende InAs", "r2SCAN": 30.6, "PBEsol": 26.9, "RPBE": 29.8}], "agreement": {"margin": 2.0, "all methods": {"on_each_member's_sign": {"agree": 8, "disagree": 0}, "on_each_pair's_order": {"agree": 17, "disagree": 0, "too_close_to_tell": 11}}, "PBEsol against r2SCAN": {"on_each_member's_sign": {"agree": 8, "disagree": 0}, "on_each_pair's_order": {"agree": 17, "disagree": 0, "too_close_to_tell": 11}, "mean_difference": -2.16, "mean_absolute_difference_as_percent_of_the_mean_size": 7.0, "mean_absolute_difference_in_changes_between_members_as_percent_of_their_mean_size": 32.4}, "RPBE against r2SCAN": {"on_each_member's_sign": {"agree": 8, "disagree": 0}, "on_each_pair's_order": {"agree": 17, "disagree": 0, "too_close_to_tell": 11}, "mean_difference": -0.513, "mean_absolute_difference_as_percent_of_the_mean_size": 3.8, "mean_absolute_difference_in_changes_between_members_as_percent_of_their_mean_size": 35.3}}}]}